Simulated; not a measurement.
{"material": "Pm-3m AuZn(110) on F-43m YNiBi(110)", "family": "metals on semiconductors and insulators", "design": {"substrate": "YNiBi", "film": "AuZn", "fit": 1}, "method": "One abrupt interface between two stoichiometric slabs in vacuum, at 0 K, with the film strained to the substrate. Indices are on the axes of each space group's standard setting. Each crystal was relaxed beforehand in r²SCAN+rVV10 in VASP. The learned potential PET-MAD ranked its faces and endings, and with D3 chose the arrangement, and but for magnetic metals and some other magnets set the film's thinning and inner displacements and each slab's far face, which DFT holds as they are. r²SCAN+rVV10 in our DFT code (PAW, 480 eV, dipole correction) relaxed up to 6 Å on each side of the interface, and the same atoms of each slab alone, for up to three pairs of endings. The values are those of the pair with the highest work of separation less the cost of its two cuts, which is the potential's less what the bare slabs gain in DFT. Band edges are those of the unstrained bulk crystals in HSE06, plus any spin–orbit shift from r²SCAN in VASP, lined up by the atoms' potentials in each slab's middle, and followed to the interface along any field there.", "check_against_measurements": {"summary": "The barriers were compared with published measurements on 249 pairs, whatever face was measured and with a pair's two barriers related by its measured gap, and were 0.45 eV off for electrons and 0.53 for holes (root mean square), with the largest misses on wide gaps. Their differences between two substrates under one metal beat predicting none, though for electrons only narrowly without the gaps of over 5 eV, but those between two metals on one substrate didn't: they were 0.44 eV off against 0.38, though 70% of those measured at 0.2 eV or more had the right sign. The works were compared with those of 62 pairs, mostly from liquid drops on ceramics or glass and then raised by 28% (the median by which the solid metals' calculated surface energies exceed their liquids' measured surface tensions), and were 0.76 J/m² too high on average, most of all on nitrides, SiC and diamond, and their differences were worse than predicting none (1.04 against 0.54 J/m²). The dipole is unchecked. Where two metals' barriers were calculated to differ by 0.65 eV or more, the measured difference was typically a third of that, so a ranking of metals is the calculation's, and may not hold in real contacts. The 25 electron barriers that were calculated at 0.6 eV or less, with 1.5 eV or more for holes, were 0.5 eV too low on average. About a fifth of the library was added after this comparison: most of its magnets, ordered alloys and semimetals, every crystal of over 24 atoms, and those with Pr, Nd or a noble gas. Eleven electron barriers with those metals, seven of them Cr's, were then 0.77 eV off, or 0.43 without Cr on BN, which was 2.2 eV too low. Three more were stopped unfinished.", "properties": {"electron barrier": {"bar": "missed, with an error in a change of substrate of 0.63 eV, against a bar of 0.40 and 1.31 for predicting no change", "least_change_taken_as_resolved": "0.65 eV"}, "hole barrier": {"bar": "missed, with an error in a change of substrate of 0.80 eV, against a bar of 0.40 and 1.71 for predicting no change", "least_change_taken_as_resolved": "0.8 eV"}}, "failed": {"a barrier's change between two metals on one substrate": "an error of 0.44 eV, against a bar of 0.40 and 0.38 for predicting no change", "work of separation": "an error in a change of 1.04 J/m², against a bar of 0.45 and 0.54 for predicting no change"}}, "warnings": ["Spin–orbit coupling may close or invert YNiBi's gap, which these edges don't allow for, so they may be out by a few tenths of an eV.", "Nothing tests how far the two crystals would react in time, or whether this interface could be grown. Other faces, endings or oxygen contents can give very different values."], "caution": "Some of these results are doubtful; see the notes after them.", "substrate": {"formula": "YNiBi", "space_group": "F-43m", "lattice_lengths_A": [6.427, 6.427, 6.427], "face": "(110)", "cells_in_the_ending": 1, "outer_planes_before_relaxing": "YNiBi, YNiBi at 2.3 Å", "on_the_relaxed_bare_face": "each element's outermost atom lies at a depth of 0.0 Å for Bi, 0.2 Å for Y and 0.4 Å for Ni", "hse06_gap_eV": 0.22, "r2scan_rvv10_gap_without_spin_orbit_coupling_eV": 0.3, "spin_orbit_coupling_included": true, "bare_ionisation_energy_eV": 3.67, "bare_electron_affinity_eV": 3.45}, "film": {"formula": "AuZn", "space_group": "Pm-3m", "lattice_lengths_A": [3.14, 3.14, 3.14], "face": "(110)", "cells_in_the_ending": 1, "outer_planes_before_relaxing": "AuZn, AuZn at 2.2 Å", "on_the_relaxed_bare_face": "each element's outermost atom lies at a depth of 0.0 Å for Zn and 0.1 Å for Au", "note": "The lattice lengths are the unstrained crystal's, and the bare levels the strained film's.", "bare_work_function_eV": 4.88}, "fit": "2 cells of AuZn(110) on 1 of YNiBi(110), with [1-10] along [1-10], in 29.2 Å² and 54 atoms; the film is strained by +2.4% and +2.4% in the plane and −2.1% along its normal", "values": {"electron_barrier_eV": 0.07, "hole_barrier_eV": 0.15, "work_of_separation_J_per_m2": 2.12, "shortest_distance_across_A": 2.49, "interface_dipole_eV": 1.37}, "standard_errors": {}, "definitions": {"electron_barrier_eV": "The substrate's conduction edge less the Fermi level.", "hole_barrier_eV": "The Fermi level less the substrate's valence edge.", "work_of_separation_J_per_m2": "The energy to part the interface into two relaxed slabs, with the film still strained.", "shortest_distance_across_A": "The shortest distance between an atom of the substrate and one of the film.", "interface_dipole_eV": "How far joining raises the film's levels against the substrate's, from where a common vacuum level puts them."}, "search": ["the learned potential PET-MAD, with D3's dispersion, relaxed 32 placings, and has a work of separation of 2.03 J/m² for this one", "YNiBi ends, before relaxing and in one cell of its face, in YNiBi, YNiBi at 2.3 Å", "AuZn ends, before relaxing and in one cell of its face, in AuZn, AuZn at 2.2 Å"], "other_endings": [], "bonding": "shortest distance across 2.49 Å (Zn–Ni, the film's atom first); contacts within 1.17 times their covalent radii and 0.7 Å of both atoms' shortest: Zn–Ni 6.8 per nm² at 2.49–2.58 Å, Au–Bi 6.8 per nm² at 2.89–3.31 Å, Au–Y 6.8 per nm² at 2.97–3.05 Å, Zn–Y 6.8 per nm² at 3.10–3.13 Å", "structure": {"cell_A": [[4.545, 0.0, 0.0], [0.0, 6.427, 0.0], [0.0, 0.0, 48.0]], "symbols": "Y Ni Bi Y Ni Bi Y Ni Bi Y Ni Bi Y Ni Bi Y Ni Bi Y Ni Bi Y Ni Bi Y Ni Bi Y Ni Bi Au Zn Au Zn Au Zn Au Zn Au Zn Au Zn Au Zn Au Zn Au Zn Au Zn Au Zn Au Zn", "substrate_atoms": 30, "positions_from_the_learned_potential_A": [[2.27, 3.21, 7.26], [4.54, 1.53, 7.41], [2.27, 0.04, 7.09], [4.54, 6.43, 9.48], [2.27, 4.82, 9.47], [4.54, 3.23, 9.5], [2.27, 3.21, 11.77], [0.0, 1.61, 11.77], [2.27, 0.0, 11.77], [0.0, 0.0, 14.05], [2.27, 4.82, 14.05], [0.0, 3.21, 14.05], [2.27, 3.21, 16.32], [0.0, 1.61, 16.32], [2.27, 0.0, 16.32], [0.0, 0.0, 18.59], [2.27, 4.82, 18.59], [0.0, 3.21, 18.59], [2.27, 3.21, 20.86], [0.0, 1.61, 20.86], [2.27, 0.0, 20.86], [4.54, 6.42, 23.12], [2.28, 4.82, 23.14], [4.54, 3.22, 23.14], [2.27, 3.25, 25.43], [4.54, 1.61, 25.37], [2.27, 0.02, 25.41], [4.54, 6.4, 27.64], [2.28, 4.76, 27.95], [4.54, 3.19, 27.67], [2.59, 4.91, 40.84], [0.32, 0.09, 40.91], [0.33, 4.92, 38.69], [2.6, 0.09, 38.72], [2.6, 4.91, 36.56], [0.33, 0.09, 36.56], [0.29, 4.9, 34.44], [2.57, 0.13, 34.37], [2.26, 4.91, 32.28], [4.53, 0.15, 32.37], [4.49, 4.99, 30.33], [2.23, 0.0, 29.83], [2.59, 1.7, 40.84], [0.32, 3.31, 40.91], [0.33, 1.7, 38.69], [2.6, 3.31, 38.72], [2.6, 1.7, 36.56], [0.33, 3.31, 36.56], [0.34, 1.71, 34.45], [2.58, 3.27, 34.36], [2.25, 1.68, 32.06], [4.53, 3.26, 32.32], [4.51, 1.61, 30.16], [2.22, 3.37, 30.02]], "relaxed_positions_A": [[2.27, 3.21, 7.26], [4.54, 1.53, 7.41], [2.27, 0.04, 7.09], [4.54, 6.43, 9.48], [2.27, 4.82, 9.47], [4.54, 3.23, 9.5], [2.27, 3.21, 11.77], [0.0, 1.61, 11.77], [2.27, 0.0, 11.77], [0.0, 0.0, 14.05], [2.27, 4.82, 14.05], [0.0, 3.21, 14.05], [2.27, 3.21, 16.32], [0.0, 1.61, 16.32], [2.27, 0.0, 16.32], [0.0, 0.0, 18.59], [2.27, 4.82, 18.59], [0.0, 3.21, 18.59], [2.27, 3.21, 20.86], [0.0, 1.61, 20.86], [2.27, 0.0, 20.86], [4.54, 6.4, 23.13], [2.27, 4.8, 23.14], [4.54, 3.19, 23.13], [2.27, 3.19, 25.41], [4.54, 1.57, 25.39], [2.27, -0.03, 25.42], [4.54, 6.39, 27.68], [2.28, 4.76, 27.83], [4.54, 3.2, 27.64], [2.51, 4.95, 40.86], [0.24, 0.13, 40.93], [0.24, 4.95, 38.71], [2.51, 0.13, 38.74], [2.52, 4.95, 36.58], [0.24, 0.13, 36.58], [0.28, 4.94, 34.47], [2.6, 0.19, 34.38], [2.24, 4.97, 32.32], [4.51, 0.24, 32.37], [4.51, 5.01, 30.4], [2.25, -0.01, 29.81], [2.51, 1.74, 40.86], [0.24, 3.34, 40.93], [0.24, 1.74, 38.71], [2.51, 3.34, 38.74], [2.52, 1.74, 36.58], [0.24, 3.34, 36.58], [0.39, 1.75, 34.49], [2.6, 3.28, 34.36], [2.24, 1.73, 31.97], [4.52, 3.27, 32.36], [4.52, 1.68, 30.1], [2.24, 3.48, 29.97]], "largest_force_eV_per_A": 0.023}, "notes_on_the_results": {"known_limit": "Against measurements of liquid metals on crystals with a gap, this method's works of separation did worse than predicting no change. They are those of ideal, clean faces, and can be many times the measured ones, above all on diamond, SiC and nitrides. Our DFT code often warns that a k-mesh, which is shifted off Γ, lacks the crystal's symmetry. For 107 bulk crystals with that warning, the HSE06 gaps were within 0.1 eV of VASP's. Its effect on the slabs is untested. "}, "run_times": ["structure search with the learned potential PET-MAD and D3 (54 atoms): 72 s on 16 vCPUs (AMD EPYC).", "r²SCAN+rVV10 potentials and edges of a bulk crystal in our DFT code (3 atoms): 10 s on 16 vCPUs (AMD EPYC).", "HSE06 band edges of a bulk crystal in our DFT code (3 atoms): 12 s on 16 vCPUs (AMD EPYC).", "r²SCAN+rVV10 relaxation of a slab in our DFT code, 3 runs (24 to 54 atoms): 41 to 248 s each on 16 vCPUs (AMD EPYC, Intel Xeon).", "r²SCAN+rVV10 single point of a slab in our DFT code, 3 runs (24 to 54 atoms): 62 to 269 s each on 16 vCPUs (AMD EPYC, Intel Xeon)."]}